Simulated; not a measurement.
{"series": "Local modes of Al_La–Zr_La in hexagonal La₂O₃, by charge", "what_changes": "the charge", "about": "These values are gathered from the members' own records, and the series may have further members that aren't given here. A pair of members is compared in the methods that have both. The methods disagree on it if two put it in opposite orders, each by more than any stated margin, and it's otherwise too close to tell if one is within that margin. Signs are counted likewise. A percentage is null where the mean size is within the margin. Agreement between methods doesn't show that they're right.", "quantities": [{"quantity": "the harmonic wavenumber of the highest local vibrational mode of the defect's light atoms and their neighbours, in cm⁻¹", "methods_and_checks": ["Plane-wave PAW DFT in VASP, by finite displacements, in cells of 64 to 224 sites. Each method relaxes the defect itself, on one fixed lattice. A mode counts as local only outside the host's phonon bands, so a defect with none may still vibrate faster than one whose mode lies in a gap between them. Another method's value is for the mode that is highest in r²SCAN, though it may not be that method's own highest. It's r²SCAN's value times their ratio, which may be from a smaller cell or fewer k-points. A small v is a vacancy. For modes of heavier atoms, r²SCAN passed a check against 45 measured lines in semiconductors, with none in an oxide. It found no mode for one. Its harmonic values of the rest were 2.0% off on average and 9% at worst, and its changes between defects in one host were 8% off, with the right sign in 269 of the 270 that were over 3%. HSE06 was about 2% off, and PBEsol and RPBE 3 to 4% too low."], "members": [{"member": "-1", "note": "In r²SCAN it lies 32% above the host's phonon bands. The light atom with the largest share is Al (37%), which is nearest to O at 1.77 Å and O at 1.78 Å.", "r²SCAN": 730.0, "HSE06": 729.0, "PBEsol": 693.0, "RPBE": 705.0}, {"member": "+1", "note": "In r²SCAN it lies 29% above the host's phonon bands. The light atom with the largest share is Al (30%), which is nearest to O at 1.77 Å and O at 1.80 Å.", "r²SCAN": 711.0, "PBEsol": 689.0, "RPBE": 687.0}], "agreement": {"margin": 10.0, "all methods": {"on_each_member's_sign": {"agree": 2, "disagree": 0}, "on_each_pair's_order": {"agree": 0, "disagree": 0, "too_close_to_tell": 1}}, "PBEsol against r²SCAN": {"on_each_member's_sign": {"agree": 2, "disagree": 0}, "on_each_pair's_order": {"agree": 0, "disagree": 0, "too_close_to_tell": 1}, "mean_difference": -29.5, "mean_absolute_difference_as_percent_of_the_mean_size": 4.1, "mean_absolute_difference_in_changes_between_members_as_percent_of_their_mean_size": 78.9}, "RPBE against r²SCAN": {"on_each_member's_sign": {"agree": 2, "disagree": 0}, "on_each_pair's_order": {"agree": 1, "disagree": 0}, "mean_difference": -24.5, "mean_absolute_difference_as_percent_of_the_mean_size": 3.4, "mean_absolute_difference_in_changes_between_members_as_percent_of_their_mean_size": 5.3}}}]}